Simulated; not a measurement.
{"reaction": "Al(CH3)2Cl + (CH3)3CNH2 → Al((CH3)3CNH)(CH3)2 + HCl", "what": "Protolysis in the gas: the (CH3)3CNH of (CH3)3CNH2 takes the place of Cl on Al, and that leaves with its H.", "about": "One reaction of two uncharged molecules in the gas. The first is a precursor for atomic layer or chemical vapour deposition, a fragment of one or the product of its earlier exchanges, and the other a co-reactant, etchant, by-product or radical that it may meet. Such reactions run where doses overlap, and are only analogues of those on a surface. The reaction was listed by rule, so the same pair may react faster in another way, and its molecules may never have been made. Each is taken as a monomer, though some, such as BH3 and many of Al's, dimerise. Formulas show which atoms are joined, and no multiple bonds.", "method": {"program": "PySCF 2.15.1, in Gaussian basis sets with density fitting. Elements beyond Kr have scalar-relativistic core potentials, and lighter ones no relativity.", "search": "The learned potential OrbMol-v2 searched each molecule's shapes, conformers and spins. It sought the path from random guesses with the bonds half made, and by drawing the free molecules together, and followed each saddle down on both sides. Isomers of one complex are taken to interconvert freely.", "structures": "The lowest few forms of each molecule and the lowest path's saddles were relaxed in ωB97X-D3(BJ), in def2-TZVP with def2-SVP on C and H. So were that path's intermediates, and the reactants' complex and the deepest one where the potential binds them by over 34 kJ/mol, in one whole spin. That functional also gave the harmonic vibrations (by finite differences), the dipoles, the Mayer bond orders and the Hirshfeld charges, whose free atoms are spherical, spin-restricted Hartree–Fock ones.", "energies": "Single points on those structures in def2-TZVPD, with no counterpoise correction. ωB97M-V is the main method, and each molecule has the spin that is lowest in it. Open shells are unrestricted, and so is a singlet saddle, pair's complex or molecule with a partly filled d shell, where ωB97X-D3(BJ) finds that lower. Those states were tested for stability only in that functional, from which the others start. The d⁰ molecules of Cr, Ru and Os were tested too, unless a doubt says otherwise, but are taken as open shells only where all four functionals prefer that by 8 kJ/mol or more, since exact exchange favours it. Other singlet molecules are restricted and untested. r²SCAN has no exact exchange, and usually puts barriers too low. Spin–orbit coupling is left out, but for the levels of free O, OH and halogen atoms, which are from separate first-order PBE0 runs in our DFT code.", "CCSD(T)": "On restricted Hartree–Fock orbitals with a frozen core, in def2-TZVPP, plus MP2's change on going to def2-QZVPP. It isn't extrapolated to a complete basis. Transition metals' outer s and p shells, and the d shells of Ga to Br and In to I, are correlated in these valence bases with no counterpoise correction, which overbinds their saddles and complexes (by up to 26 kJ/mol, or 39%, in a few tests in MP2).", "thermal_terms": "Ideal gases at 1 bar, of rigid rotors with unscaled harmonic vibrations, each in one conformer. The entropy of modes under about 100 cm⁻¹ is damped by Grimme's formula. All the methods share these terms.", "rates": "Transition-state theory from the free reactants over each saddle, with Eckart's tunnelling. That is in series with their meeting, as hard spheres 5 Å across, and with the products' parting, by detailed balance with such a meeting (or for a single product, with its falling apart at kT/h). They're forward rates, in the limit of high pressure, with any complex in a steady state. An error of 10 kJ/mol changes one eightfold at 300 °C. The shared entropies' error can be tenfold too, and isn't in the spread."}, "known_errors": ["Against measurements on small molecules, ωB97M-V missed three of our five marks. Its reaction enthalpies are off by 7 kJ/mol on average (8%) in 27 cases with no transition metal, which passed, and by 20 (24%) in 14 with one, which missed. Its 16 rates of abstraction are off threefold on average, which passed. Its 12 other rates are off twentyfold, and their changes between like cases by 106%, which missed. The worst are its only two of transition metals: Ti(NMe2)4 with NH3 is ten million times too slow, for no known reason, and Fe(CO)4 with H2, which changes spin, 20,000 times too fast. Its 20 activation energies are off by 7 kJ/mol (42%), which missed. In that order CCSD(T), which lacks that Ti case, is off by 6%, 16%, elevenfold, eightfold and 21%. Four more cases have no calculated rate. Nearly all the rates are of silanes and germanes, and none is of Mo, W, Ru, Rh or Ir, nor of an exchange between centres, a silylation, an addition to an oxo or a transfer of O.", "In 47 random cases with a rate, most of them small, a separate search from other random starts gave one over ten times higher in 1 (2%), by 300,000 times, and over ten times lower in 2.", "DFT refines only the potential's lowest saddle for a stage, unless that fails. "], "molecules": {"Al(CH3)2Cl": {"spin": "singlet", "reacting_bonds": ["Al–Cl 2.11 Å, order 1.14"], "charges_e": ["Al +0.58"], "dipole_D": 2.18, "symmetry_number": 2}, "(CH3)3CNH2": {"spin": "singlet", "reacting_bonds": ["H–N 1.02 Å, order 0.99"], "dipole_D": 1.29, "symmetry_number": 1}, "Al((CH3)3CNH)(CH3)2": {"spin": "singlet", "reacting_bonds": ["Al–N 1.78 Å, order 1.21"], "charges_e": ["Al +0.56"], "dipole_D": 0.59, "symmetry_number": 1}, "HCl": {"spin": "singlet", "reacting_bonds": ["H–Cl 1.28 Å, order 0.99"], "dipole_D": 1.26, "symmetry_number": 1}}, "reaction_enthalpy_at_298_K_kJ_mol": {"ωB97M-V": 75.4, "PW6B95-D3(BJ)": 76.6, "PBE0-D3(BJ)": 78.6, "r²SCAN-D4": 77.5, "CCSD(T)": 72.7, "range": "5.9 kJ/mol, 8% of their mean size", "signs": "agree"}, "of_which_zero_point_kJ_mol": -11.1, "reaction_entropy_at_298_K_J_mol_K": -35.9, "ωB97M-V_reaction_free_energy_at_1_bar_kJ_mol": {"100 °C": 89.1, "200 °C": 93.0, "300 °C": 96.7, "400 °C": 100.4}, "paths": [{"whole_spin": "singlet", "tries": 72, "path": "The lowest found. A lower one may exist.", "stages": [{"no_barrier": "On the potential the free products can fall together into the reactants' complex with no barrier. ωB97X-D3(BJ) single points at 23 places on that approach, from +3 to -236 kJ/mol over those molecules in their lowest spins, show none over 4 kJ/mol, though one between two of them wouldn't show, and that functional and basis tend to bind more than ωB97M-V does."}], "lowest_complexes_found": [{"what": "the reactants' complex", "enthalpy_over_the_free_reactants_at_298_K_kJ_mol": {"ωB97M-V": -128.4, "PW6B95-D3(BJ)": -127.3, "PBE0-D3(BJ)": -130.1, "r²SCAN-D4": -129.5, "range": "2.8 kJ/mol, 2% of their mean size", "signs": "agree"}, "entropy_at_298_K_J_mol_K": -184.3, "parting": ["Al–Cl 2.18 Å, order 1.00", "H–N 1.02 Å, order 0.94"], "forming": ["Al–N 2.05 Å, order 0.53", "H–Cl 2.82 Å, order 0.00"], "charge_on_the_first_reactants_atoms_e": -0.35}]}], "rates": {"no_saddle": "The methods enter only by the reaction's free energy, so their agreement says nothing of the rate's error.", "°C": [100, 200, 300, 400], "log10_rate_constant_cm3_per_molecule_and_s": {"ωB97M-V": [-21.9, -19.6, -18.1, -17.0], "PW6B95-D3(BJ)": [-22.0, -19.7, -18.2, -17.1], "PBE0-D3(BJ)": [-22.3, -20.0, -18.4, -17.3], "r²SCAN-D4": [-22.2, -19.8, -18.3, -17.2], "CCSD(T)": [-21.5, -19.3, -17.9, -16.8], "range": [0.8, 0.7, 0.5, 0.5]}, "ωB97M-V_log10_chance_per_collision": [-12.4, -10.2, -8.7, -7.7], "ωB97M-V_limited_at_300_°C_by": "the products' parting, so this is only a ceiling, and the need to line up can make the real rate far lower"}, "run_times": ["search over shapes, conformers and spins, with the learned potential OrbMol-v2, 4 runs (2 to 24 atoms): 10 to 135 s each on 4 vCPUs (AMD EPYC).", "ωB97X-D3(BJ) relaxations and vibrations, and single points in four functionals, in PySCF, 3 runs (2 to 16 atoms): 8 to 340 s each on 4 vCPUs (AMD EPYC).", "ωB97X-D3(BJ) relaxations and vibrations, and single points in four functionals, in PySCF (24 atoms): 1,665 s on 8 vCPUs (Intel Xeon).", "search for a reaction's path, with the learned potential OrbMol-v2 (26 atoms): 1,056 s on 16 vCPUs (AMD EPYC).", "ωB97X-D3(BJ) single points along a path, in PySCF (26 atoms): 351 s on 8 vCPUs (Intel Xeon).", "ωB97X-D3(BJ) relaxation of a complex, its vibrations, and single points in four functionals, in PySCF (26 atoms): 2,627 s on 8 vCPUs (Intel Xeon).", "CCSD(T) in a triple-zeta basis, and MP2 in that and a quadruple-zeta one, in PySCF (10 atoms): 167 s on 8 vCPUs (AMD EPYC).", "CCSD(T) in a triple-zeta basis, and MP2 in that and a quadruple-zeta one, in PySCF (16 atoms): 439 s on 16 vCPUs (AMD EPYC).", "CCSD(T) in a triple-zeta basis, and MP2 in that and a quadruple-zeta one, in PySCF (24 atoms): 5,308 s on 32 vCPUs (AMD EPYC).", "CCSD(T) in a triple-zeta basis, and MP2 in that and a quadruple-zeta one, in PySCF (2 atoms): 4 s on 4 vCPUs (AMD EPYC)."]}